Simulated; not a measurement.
{"material": "P2₁/m PbTi₃O₇(100) on F-43m ScPdSb(110)", "family": "junctions of semiconductors and insulators", "design": {"substrate": "ScPdSb", "film": "PbTi3O7", "fit": 1}, "method": "One abrupt interface between two stoichiometric slabs in vacuum, at 0 K, with the film strained to the substrate. Indices are on the axes of each space group's standard setting. Each crystal was relaxed beforehand in r²SCAN+rVV10 in VASP. The learned potential PET-MAD ranked its faces and endings, and with D3 chose the arrangement, and but for magnetic metals and some other magnets set the film's thinning and inner displacements and each slab's far face, which DFT holds as they are. r²SCAN+rVV10 in our DFT code (PAW, 480 eV, dipole correction) relaxed up to 6 Å on each side of the interface, and the same atoms of each slab alone, for up to three pairs of endings. The values are those of the pair with the highest work of separation less the cost of its two cuts, which is the potential's less what the bare slabs gain in DFT. Band edges are those of the unstrained bulk crystals in HSE06, plus any spin–orbit shift from r²SCAN in VASP, lined up by the atoms' potentials in each slab's middle, and followed to the interface along any field there.", "check_against_measurements": {"summary": "The valence offsets were compared with published measurements on 103 pairs, whatever face was measured, and the conduction offsets on 40, many of them derived from measured gaps. They were 0.91 and 0.93 eV off (root mean square). Half of the valence offsets were within 0.38 eV, but 19 missed by over 1 eV, and the worst by 3.9 eV. Sorted afterwards, those with a face that is said to be made neutral by a partly filled plane, or with a warning of a field, did no better than predicting no change, and those with a gap of over 6 eV were about 1.2 eV off. The work and the dipole are unchecked. About a fifth of the library was added after this comparison: most of its magnets, ordered alloys and semimetals, every crystal of over 24 atoms, and those with Pr, Nd or a noble gas.", "properties": {"valence offset": {"bar": "missed, with a mean error in a change of 0.92 eV, against a bar of 0.35 and 1.76 for predicting no change", "least_change_taken_as_resolved": "0.95 eV"}, "conduction offset": {"bar": "missed, with a mean error in a change of 0.70 eV, against a bar of 0.35 and 1.42 for predicting no change", "least_change_taken_as_resolved": "0.95 eV"}}}, "known_limit": "Our DFT code often warns that a k-mesh, which is shifted off Γ, lacks the crystal's symmetry. For 107 bulk crystals with that warning, the HSE06 gaps were within 0.1 eV of VASP's. Its effect on the slabs is untested.", "warnings": ["Nothing tests how far the two crystals would react in time, or whether this interface could be grown. Other faces, endings or oxygen contents can give very different values."], "caution": "Some of these results are doubtful; see the notes after them.", "substrate": {"formula": "ScPdSb", "space_group": "F-43m", "lattice_lengths_A": [6.328, 6.328, 6.328], "face": "(110)", "cells_in_the_ending": 1, "outer_planes_before_relaxing": "ScPdSb, ScPdSb at 2.2 Å", "on_the_relaxed_bare_face": "each element's outermost atom lies at a depth of 0.0 Å for Sb, 0.3 Å for Sc and 0.3 Å for Pd", "hse06_gap_eV": 0.4, "r2scan_rvv10_gap_without_spin_orbit_coupling_eV": 0.33, "spin_orbit_coupling_included": true, "bare_ionisation_energy_eV": 3.98, "bare_electron_affinity_eV": 3.58}, "film": {"formula": "PbTi3O7", "space_group": "P2_1/m", "lattice_lengths_A": [6.585, 3.808, 10.722], "face": "(100)", "cells_in_the_ending": 1, "outer_planes_before_relaxing": "PbO, O at 1.0 Å, TiO₂ at 1.6 Å, Ti at 2.0 Å (the cut goes through a plane of Pb₂O, and leaves it partly filled, with PbO)", "on_the_relaxed_bare_face": "each element's outermost atom lies at a depth of 0.0 Å for Pb, 0.5 Å for O and 2.0 Å for Ti", "note": "The lattice lengths are the unstrained crystal's, and the bare levels the strained film's.", "hse06_gap_eV": 3.29, "r2scan_rvv10_gap_without_spin_orbit_coupling_eV": 2.32, "spin_orbit_coupling_included": true, "bare_ionisation_energy_eV": 6.15, "bare_electron_affinity_eV": 2.86}, "fit": "2 cells of PbTi₃O₇(100) on 3 of ScPdSb(110), with [010] along [1-1-2], in 84.9 Å² and 222 atoms; the film is strained by +2.2% and +1.8% in the plane and −1.4% along its normal", "values": {"valence_offset_eV": -2.99, "conduction_offset_eV": -0.1, "work_of_separation_J_per_m2": 1.32, "shortest_distance_across_A": 1.95, "interface_dipole_eV": -0.82, "alignment": "between types I and II, as the two conduction edges are nearly level"}, "standard_errors": {"valence_offset_eV": 0.2, "conduction_offset_eV": 0.2, "interface_dipole_eV": 0.2}, "definitions": {"valence_offset_eV": "The film's valence edge less the substrate's.", "conduction_offset_eV": "The film's conduction edge less the substrate's.", "work_of_separation_J_per_m2": "The energy to part the interface into two relaxed slabs, with the film still strained.", "shortest_distance_across_A": "The shortest distance between an atom of the substrate and one of the film.", "interface_dipole_eV": "How far joining raises the film's levels against the substrate's, from where a common vacuum level puts them.", "standard_errors": "Rough allowances for tied endings, a field in a slab, charge in r²SCAN's bands or a semimetal's gap on the k-mesh. They aren't statistical, and leave out the method's own error."}, "search": ["the learned potential PET-MAD, with D3's dispersion, relaxed 32 placings, and has a work of separation of 1.48 J/m² for this one", "ScPdSb ends, before relaxing and in one cell of its face, in ScPdSb, ScPdSb at 2.2 Å", "PbTi₃O₇ ends, before relaxing and in one cell of its face, in PbO, O at 1.0 Å, TiO₂ at 1.6 Å, Ti at 2.0 Å (the cut goes through a plane of Pb₂O, and leaves it partly filled, with PbO)"], "other_endings": [], "bonding": "shortest distance across 1.95 Å (O–Sc, the film's atom first); contacts within 1.17 times their covalent radii and 0.7 Å of both atoms' shortest: O–Sc 8.2 per nm² at 1.95–2.15 Å, Pb–Pd 3.5 per nm² at 2.61–2.83 Å, Pb–Sb 3.5 per nm² at 3.00–3.29 Å, Ti–Pd 1.2 per nm² at 3.13 Å, Ti–Sb 1.2 per nm² at 3.25 Å", "structure": {"cell_A": [[4.475, 6.328, 0.0], [-8.949, 6.328, 0.0], [0.0, 0.0, 56.0]], "symbols": "Sc Pd Sb Sc Pd Sb Sc Pd Sb Sc Pd Sb Sc Pd Sb Sc Pd Sb Sc Pd Sb Sc Pd Sb Sc Pd Sb Sc Pd Sb Sc Pd Sb Sc Pd Sb Sc Pd Sb Sc Pd Sb Sc Pd Sb Sc Pd Sb Sc Pd Sb Sc Pd Sb Sc Pd Sb Sc Pd Sb Sc Pd Sb Sc Pd Sb Sc Pd Sb Sc Pd Sb Sc Pd Sb Sc Pd Sb Sc Pd Sb Sc Pd Sb Sc Pd Sb Sc Pd Sb Pb O O O Ti O Ti O O Ti O O Ti O O Ti O Ti O O O Pb Pb O O O Ti O Ti O O Ti O O Ti O O Ti O Ti O O O Pb Pb O O O Ti O Ti O O Ti O O Ti O O Ti O Ti O O O Pb Pb O O O Ti O Ti O O Ti O O Ti O O Ti O Ti O O O Pb Pb O O O Ti O Ti O O Ti O O Ti O O Ti O Ti O O O Pb Pb O O O Ti O Ti O O Ti O O Ti O O Ti O Ti O O O Pb", "substrate_atoms": 90, "positions_from_the_learned_potential_A": [[-2.23, 9.43, 7.8], [-4.47, 7.83, 7.78], [-2.23, 6.23, 7.51], [-4.47, 6.32, 9.87], [-2.24, 11.07, 9.93], [-4.47, 9.5, 9.9], [-2.24, 9.49, 12.14], [-4.47, 7.91, 12.14], [-2.24, 6.33, 12.14], [-4.47, 6.33, 14.37], [-2.24, 11.07, 14.37], [-4.47, 9.49, 14.37], [-2.24, 9.49, 16.61], [-4.47, 7.91, 16.61], [-2.24, 6.33, 16.61], [-4.47, 6.33, 18.85], [-6.71, 4.75, 18.85], [-4.47, 9.49, 18.85], [-2.24, 9.49, 21.09], [-4.47, 7.91, 21.09], [-2.24, 6.33, 21.09], [-4.46, 6.34, 23.34], [-6.72, 4.75, 23.29], [-4.47, 9.48, 23.31], [-2.18, 9.43, 25.45], [-4.48, 7.92, 25.58], [-2.24, 6.29, 25.62], [-6.62, 7.77, 28.28], [-6.62, 4.73, 27.45], [-4.5, 9.9, 27.38], [-6.71, 9.43, 7.8], [0.01, 1.5, 7.78], [-6.7, 6.23, 7.51], [-4.47, 12.65, 9.87], [2.24, 4.74, 9.93], [0.0, 3.17, 9.9], [2.24, 3.16, 12.14], [-0.0, 1.58, 12.14], [-6.71, 6.33, 12.14], [-8.95, 6.33, 14.37], [2.24, 4.75, 14.37], [0.0, 3.16, 14.37], [2.24, 3.16, 16.61], [0.0, 1.58, 16.61], [-6.71, 6.33, 16.61], [0.0, 0.0, 18.85], [2.24, 4.75, 18.85], [0.0, 3.16, 18.85], [-6.71, 9.49, 21.09], [0.0, 1.58, 21.09], [-6.71, 6.33, 21.09], [-0.01, 0.03, 23.37], [2.25, 4.77, 23.3], [-0.01, 3.15, 23.35], [2.2, 3.26, 25.48], [0.02, 1.6, 25.71], [-6.71, 6.41, 25.47], [-0.65, 0.53, 28.49], [2.21, 4.84, 27.78], [0.06, 3.3, 27.88], [-2.23, 3.11, 7.8], [0.01, 7.83, 7.78], [2.25, 6.23, 7.51], [0.0, 6.32, 9.87], [-2.24, 4.74, 9.93], [-4.47, 3.17, 9.9], [-2.24, 3.16, 12.14], [0.0, 7.91, 12.14], [2.24, 6.33, 12.14], [0.0, 6.33, 14.37], [-2.24, 4.75, 14.37], [-4.47, 3.16, 14.37], [-2.24, 3.16, 16.61], [0.0, 7.91, 16.61], [2.24, 6.33, 16.61], [-0.0, 6.33, 18.85], [-2.24, 4.75, 18.85], [-4.47, 3.16, 18.85], [-2.24, 3.16, 21.09], [0.0, 7.91, 21.09], [2.24, 6.33, 21.09], [-0.01, 6.29, 23.31], [-2.25, 4.73, 23.32], [-0.0, 9.49, 23.28], [-2.28, 3.09, 25.52], [-0.02, 7.85, 25.43], [2.23, 6.37, 25.61], [-1.02, 5.85, 29.89], [-2.27, 4.46, 27.68], [-0.04, 9.14, 27.76], [-0.44, 1.11, 48.49], [-4.83, 10.83, 48.2], [1.91, 6.29, 47.54], [-4.04, 3.32, 46.96], [-5.46, 4.3, 46.69], [-2.51, 9.33, 47.04], [-4.14, 10.46, 46.64], [-7.18, 5.5, 46.3], [3.41, 5.15, 45.71], [1.79, 6.35, 45.73], [-1.86, 1.79, 45.6], [0.19, 7.47, 45.26], [-3.42, 2.87, 45.15], [-5.23, 4.14, 44.88], [-3.65, 10.14, 44.39], [-6.74, 5.21, 44.08], [-8.32, 6.32, 43.78], [-5.29, 11.32, 43.8], [2.17, 6.05, 43.74], [-3.31, 2.83, 43.28], [-6.3, 4.92, 42.42], [-0.97, 8.2, 42.18], [-1.62, 1.65, 42.1], [-5.25, 11.26, 41.87], [0.73, 7.04, 41.08], [-4.75, 3.85, 40.54], [-6.29, 4.84, 40.48], [-3.24, 9.86, 40.47], [-4.89, 11.02, 40.17], [-7.9, 6.03, 39.86], [2.61, 5.74, 39.39], [0.94, 6.94, 39.24], [-2.71, 2.36, 39.1], [-0.66, 8.04, 38.76], [-4.32, 3.46, 38.62], [-5.98, 4.66, 38.47], [-4.43, 10.7, 38.01], [-7.43, 5.71, 37.7], [-0.14, 0.54, 37.39], [2.92, 5.56, 37.39], [1.37, 6.55, 37.33], [-4.11, 3.36, 36.78], [-7.08, 5.47, 35.99], [-1.75, 8.75, 35.76], [-2.4, 2.2, 35.68], [2.92, 5.48, 35.45], [-0.03, 7.62, 34.57], [-5.57, 4.41, 34.09], [-7.05, 5.43, 34.11], [-4.03, 10.4, 34.06], [3.34, 5.19, 33.79], [-8.71, 6.55, 33.39], [1.88, 6.28, 32.9], [0.09, 7.55, 32.76], [-3.43, 2.92, 32.54], [-1.42, 8.62, 32.29], [-5.0, 4.12, 32.12], [-6.84, 5.25, 32.02], [-5.16, 11.19, 31.43], [-8.16, 6.2, 31.25], [-1.02, 1.01, 30.54], [2.05, 5.96, 31.1], [0.52, 6.87, 30.74], [-4.96, 4.38, 30.43], [-7.79, 6.4, 29.38], [-2.43, 9.42, 29.72], [1.8, 4.27, 48.49], [-7.07, 7.67, 48.2], [-0.33, 3.12, 47.54], [-1.8, 6.49, 46.96], [-3.22, 7.46, 46.69], [-4.75, 6.17, 47.04], [-6.37, 7.3, 46.64], [-4.94, 8.66, 46.3], [1.17, 1.99, 45.71], [-0.45, 3.19, 45.73], [0.38, 4.96, 45.6], [-2.04, 4.3, 45.26], [-1.18, 6.03, 45.15], [-2.99, 7.3, 44.88], [-5.89, 6.98, 44.39], [-4.5, 8.38, 44.08], [-6.08, 9.49, 43.78], [-7.52, 8.16, 43.8], [-0.07, 2.88, 43.74], [-1.07, 5.99, 43.28], [-4.06, 8.08, 42.42], [-3.21, 5.04, 42.18], [0.62, 4.82, 42.1], [-7.49, 8.09, 41.87], [-1.51, 3.88, 41.08], [-2.51, 7.01, 40.54], [-4.06, 8.01, 40.48], [-5.48, 6.69, 40.47], [-7.13, 7.85, 40.17], [-5.66, 9.19, 39.86], [0.37, 2.57, 39.39], [-1.3, 3.78, 39.24], [-0.47, 5.52, 39.1], [-2.9, 4.88, 38.76], [-2.09, 6.62, 38.62], [-3.75, 7.82, 38.47], [-6.67, 7.53, 38.01], [-5.2, 8.88, 37.7], [2.1, 3.7, 37.39], [0.68, 2.4, 37.39], [-0.86, 3.38, 37.33], [-1.87, 6.53, 36.78], [-4.84, 8.63, 35.99], [-3.99, 5.59, 35.76], [-0.16, 5.37, 35.68], [0.68, 2.32, 35.45], [-2.26, 4.41, 34.64], [-3.26, 7.57, 34.15], [-4.8, 8.57, 34.11], [-6.27, 7.24, 34.05], [1.05, 2.03, 33.77], [-6.45, 9.73, 33.43], [-0.49, 3.01, 32.9], [-2.09, 4.33, 32.83], [-1.21, 6.08, 32.65], [-3.64, 5.48, 32.48], [-2.89, 7.22, 32.22], [-4.48, 8.36, 32.12], [-7.55, 8.04, 31.63], [-5.98, 9.33, 31.34], [1.31, 4.17, 30.92], [-0.17, 2.86, 31.02], [-1.48, 4.13, 30.83], [-2.54, 6.97, 30.39], [-5.72, 8.65, 29.77], [-4.29, 5.95, 28.43]], "relaxed_positions_A": [[-2.23, 9.43, 7.8], [-4.47, 7.83, 7.78], [-2.23, 6.23, 7.51], [-4.47, 6.32, 9.87], [-2.24, 11.07, 9.93], [-4.47, 9.5, 9.9], [-2.24, 9.49, 12.14], [-4.47, 7.91, 12.14], [-2.24, 6.33, 12.14], [-4.47, 6.33, 14.37], [-2.24, 11.07, 14.37], [-4.47, 9.49, 14.37], [-2.24, 9.49, 16.61], [-4.47, 7.91, 16.61], [-2.24, 6.33, 16.61], [-4.47, 6.33, 18.85], [-6.71, 4.75, 18.85], [-4.47, 9.49, 18.85], [-2.24, 9.49, 21.09], [-4.47, 7.91, 21.09], [-2.24, 6.33, 21.09], [-4.45, 6.34, 23.38], [-6.72, 4.76, 23.29], [-4.48, 9.5, 23.31], [-2.21, 9.46, 25.51], [-4.52, 7.98, 25.59], [-2.25, 6.32, 25.64], [-6.6, 7.76, 28.28], [-6.72, 4.79, 27.49], [-4.6, 10.01, 27.39], [-6.71, 9.43, 7.8], [0.01, 1.5, 7.78], [-6.7, 6.23, 7.51], [-4.47, 12.65, 9.87], [2.24, 4.74, 9.93], [0.0, 3.17, 9.9], [2.24, 3.16, 12.14], [0.0, 1.58, 12.14], [-6.71, 6.33, 12.14], [-8.95, 6.33, 14.37], [2.24, 4.75, 14.37], [0.0, 3.16, 14.37], [2.24, 3.16, 16.61], [0.0, 1.58, 16.61], [-6.71, 6.33, 16.61], [0.0, 0.0, 18.85], [2.24, 4.75, 18.85], [0.0, 3.16, 18.85], [-6.71, 9.49, 21.09], [0.0, 1.58, 21.09], [-6.71, 6.33, 21.09], [-0.04, 0.02, 23.35], [2.23, 4.76, 23.29], [-0.02, 3.16, 23.32], [2.13, 3.27, 25.52], [-0.03, 1.61, 25.63], [-6.74, 6.45, 25.45], [-0.61, 0.49, 28.51], [2.13, 4.96, 27.88], [0.05, 3.29, 27.81], [-2.23, 3.11, 7.8], [0.01, 7.83, 7.78], [2.25, 6.23, 7.51], [0.0, 6.32, 9.87], [-2.24, 4.74, 9.93], [-4.47, 3.17, 9.9], [-2.24, 3.16, 12.14], [0.0, 7.91, 12.14], [2.24, 6.33, 12.14], [0.0, 6.33, 14.37], [-2.24, 4.75, 14.37], [-4.47, 3.16, 14.37], [-2.24, 3.16, 16.61], [0.0, 7.91, 16.61], [2.24, 6.33, 16.61], [0.0, 6.33, 18.85], [-2.24, 4.75, 18.85], [-4.47, 3.16, 18.85], [-2.24, 3.16, 21.09], [0.0, 7.91, 21.09], [2.24, 6.33, 21.09], [-0.02, 6.3, 23.31], [-2.26, 4.74, 23.32], [-0.01, 9.5, 23.28], [-2.29, 3.1, 25.51], [-0.04, 7.87, 25.42], [2.2, 6.35, 25.6], [-0.97, 5.79, 29.76], [-2.31, 4.45, 27.68], [-0.04, 9.13, 27.77], [-0.39, 1.08, 48.47], [-4.78, 10.81, 48.18], [1.96, 6.26, 47.52], [-3.99, 3.3, 46.93], [-5.41, 4.27, 46.67], [-2.47, 9.31, 47.02], [-4.09, 10.44, 46.62], [-7.13, 5.47, 46.28], [3.46, 5.13, 45.69], [1.84, 6.33, 45.71], [-1.81, 1.77, 45.58], [0.24, 7.44, 45.24], [-3.37, 2.84, 45.13], [-5.18, 4.11, 44.86], [-3.61, 10.11, 44.37], [-6.69, 5.19, 44.05], [-8.27, 6.3, 43.75], [-5.24, 11.3, 43.77], [2.22, 6.02, 43.72], [-3.26, 2.8, 43.25], [-6.25, 4.89, 42.39], [-0.92, 8.17, 42.16], [-1.57, 1.63, 42.08], [-5.2, 11.23, 41.85], [0.78, 7.01, 41.06], [-4.7, 3.82, 40.51], [-6.25, 4.82, 40.45], [-3.19, 9.83, 40.45], [-4.85, 10.99, 40.14], [-7.85, 6.0, 39.83], [2.66, 5.71, 39.37], [0.99, 6.92, 39.22], [-2.66, 2.33, 39.08], [-0.62, 8.01, 38.73], [-4.28, 3.43, 38.6], [-5.94, 4.63, 38.45], [-4.38, 10.67, 37.98], [-7.39, 5.69, 37.67], [-0.09, 0.51, 37.37], [2.97, 5.54, 37.36], [1.42, 6.52, 37.3], [-4.06, 3.34, 36.76], [-7.03, 5.44, 35.97], [-1.71, 8.73, 35.74], [-2.36, 2.18, 35.66], [2.96, 5.46, 35.43], [0.05, 7.6, 34.58], [-5.52, 4.36, 34.09], [-7.02, 5.38, 34.06], [-3.99, 10.39, 34.03], [3.31, 5.24, 33.72], [-8.65, 6.54, 33.36], [1.96, 6.31, 32.86], [0.23, 7.49, 32.76], [-3.37, 2.87, 32.53], [-1.34, 8.55, 32.26], [-4.95, 4.06, 32.14], [-6.79, 5.21, 32.02], [-5.12, 11.18, 31.42], [-8.11, 6.18, 31.27], [-0.94, 1.06, 30.56], [2.07, 5.86, 30.88], [0.49, 6.77, 30.77], [-4.94, 4.34, 30.43], [-7.73, 6.39, 29.42], [-2.34, 9.32, 29.67], [1.85, 4.25, 48.47], [-7.02, 7.64, 48.18], [-0.28, 3.1, 47.52], [-1.75, 6.46, 46.93], [-3.18, 7.44, 46.67], [-4.7, 6.14, 47.02], [-6.33, 7.27, 46.62], [-4.89, 8.64, 46.28], [1.22, 1.96, 45.69], [-0.4, 3.16, 45.71], [0.43, 4.93, 45.58], [-2.0, 4.28, 45.24], [-1.13, 6.0, 45.13], [-2.95, 7.28, 44.86], [-5.84, 6.95, 44.37], [-4.45, 8.35, 44.05], [-6.03, 9.46, 43.75], [-7.48, 8.13, 43.77], [-0.02, 2.86, 43.72], [-1.03, 5.97, 43.25], [-4.01, 8.06, 42.39], [-3.16, 5.01, 42.16], [0.66, 4.79, 42.08], [-7.44, 8.07, 41.85], [-1.46, 3.85, 41.06], [-2.47, 6.99, 40.51], [-4.01, 7.98, 40.45], [-5.43, 6.67, 40.45], [-7.08, 7.83, 40.14], [-5.61, 9.17, 39.83], [0.42, 2.55, 39.37], [-1.25, 3.75, 39.22], [-0.43, 5.49, 39.08], [-2.85, 4.85, 38.73], [-2.04, 6.6, 38.6], [-3.7, 7.79, 38.45], [-6.62, 7.51, 37.98], [-5.15, 8.85, 37.67], [2.15, 3.68, 37.37], [0.73, 2.37, 37.36], [-0.82, 3.36, 37.3], [-1.82, 6.5, 36.76], [-4.79, 8.61, 35.97], [-3.94, 5.56, 35.74], [-0.12, 5.34, 35.66], [0.73, 2.29, 35.43], [-2.21, 4.35, 34.66], [-3.2, 7.55, 34.15], [-4.74, 8.58, 34.07], [-6.23, 7.22, 34.03], [1.13, 2.0, 33.74], [-6.4, 9.72, 33.4], [-0.42, 2.99, 32.9], [-2.03, 4.33, 32.83], [-1.16, 6.04, 32.77], [-3.58, 5.42, 32.48], [-2.8, 7.18, 32.22], [-4.42, 8.32, 32.11], [-7.48, 8.02, 31.62], [-5.91, 9.3, 31.3], [1.39, 4.1, 30.84], [-0.15, 2.8, 31.02], [-1.4, 4.14, 30.84], [-2.48, 6.85, 30.42], [-5.62, 8.62, 29.73], [-4.35, 5.86, 28.49]], "largest_force_eV_per_A": 0.052}, "notes_on_the_results": {"warnings": ["PbTi₃O₇'s bare levels, and so the dipole, are those of its partly filled plane, and may be far from a real surface's. So may the line-up, where the crystals hardly bond.", "In r²SCAN's narrower gaps the two crystals' bands overlap, so charge that passes between them may make the offsets too small.", "The joined cell has rearranged, moving an atom of Sc in ScPdSb by 2.6 Å, and another search could end elsewhere.", "The crystals have begun to react or mix, and the values include that. These atoms have lost at least half of their shortest bonds to their own crystal, and are bonded to the other: 1 Sc of ScPdSb (from Pd to O)."]}, "run_times": ["structure search with the learned potential PET-MAD and D3 (222 atoms): 687 s on 16 vCPUs (AMD EPYC).", "r²SCAN+rVV10 potentials and edges of a bulk crystal in our DFT code, 2 runs (3 to 22 atoms): 10 to 18 s each on 16 vCPUs (AMD EPYC, Intel Xeon).", "HSE06 band edges of a bulk crystal in our DFT code (3 atoms): 9 s on 16 vCPUs (AMD EPYC).", "HSE06 band edges of a bulk crystal in our DFT code (22 atoms): 10 s on 60 vCPUs (AMD EPYC).", "r²SCAN+rVV10 relaxation of a slab in our DFT code, 3 runs (90 to 222 atoms): 92 to 1,724 s each on 16 vCPUs (AMD EPYC, Intel Xeon).", "r²SCAN+rVV10 single point of a slab in our DFT code, 3 runs (90 to 222 atoms): 64 to 459 s each on 16 vCPUs (AMD EPYC)."]}